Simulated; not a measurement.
{"formula": "Ac3O4Br", "space_group": "Cmcm", "property": "phonon spectrum", "method": {"name": "harmonic phonons by finite displacements in r²SCAN", "program": "Our DFT code for the forces and phonopy 4.13 for the interpolation, with our own scripts for the force constants and sums", "known_error": "In our tests of r²SCAN, 11 of 136 crystals with a measured structure had an imaginary mode, and in 7 crystals whose lowest mode was at 20i to 73i cm⁻¹, VASP's lay within 9 cm⁻¹ of it."}, "notes": ["The force constants are from frozen waves at 6 distinct wavevectors, on a superlattice that is at least 8 Å across.", "The LO–TO splitting is from Born charges and ε∞ found by perturbation theory in our DFT code with r²SCAN.", "The optical frequencies at Γ are without the shift of the longitudinal modes.", "The zone's boundary is listed only where a wave doubles the cell.", "The dispersion's lines are in the reciprocal axes of the conventional cell, and run from Γ up to the wave that doubles the primitive cell. A point with * is interpolated, which is least sure for the lowest branches, and can make a real mode imaginary. At ζ = 0 the longitudinal modes have their shift for that direction. On a superlattice under 10 Å across, a low mode with * can be off by half or more, as one was in our test of HfVGe.", "A negative frequency is an imaginary one.", "Wavevectors q are in the reciprocal axes of the conventional cell. After ≡ comes the shortest equivalent one.", "The vibrations are calculated without spin–orbit coupling, which can shift them with such heavy atoms.", "The remaining notes are on the crystal's structure and ground state.", "The gap in r²SCAN is typically 20 to 30% too narrow, by our tests.", "With spin–orbit coupling a gap in r²SCAN is usually too narrow, so it needn't be nearer the real one than the gap without."], "caution": "Some of these results are doubtful; see the notes after them.", "structure": {"cell": {"a": 4.412, "b": 13.091, "c": 12.849}, "sites": [["Ac", "4c", 0, 0.3774, 0.25], ["Ac", "8f", 0, 0.3241, 0.6006], ["O", "4c", 0, 0.5619, 0.25], ["O", "4c", 0, 0.7954, 0.25], ["O", "8f", 0, 0.2659, 0.0903], ["Br", "4a", 0, 0, 0]], "relaxed_in": "r²SCAN", "starting_structure": "a guess, made by putting other elements into another crystal's structure, and relaxing or resizing it with learned potentials"}, "values": {"has_imaginary_modes": true, "most_imaginary_frequency_cm-1": -9, "most_imaginary_at": "Γ", "highest_frequency_cm-1": 538, "optical_frequencies_at_gamma_cm-1": [-9, 37, 51, 52, 55, 64, 68, 78, 79, 88, 94, 98, 99, 100, 103, 122, 123, 129, 141, 142, 149, 154, 170, 265, 273, 277, 281, 283, 296, 299, 314, 315, 328, 335, 336, 336, 354, 366, 398, 401, 428, 430, 488, 498, 502], "highest_longitudinal_frequency_at_gamma_cm-1": 504, "frequencies_at_zone_boundary_cm-1": {"q = (0, 0, 1/2)": [17, 17, 29, 29, 37, 37, 53, 53, 66, 66, 82, 82, 90, 90, 97, 97, 101, 101, 113, 113, 141, 141, 148, 148, 162, 162, 271, 271, 282, 282, 301, 301, 310, 310, 329, 329, 332, 332, 362, 362, 400, 400, 422, 422, 491, 491, 501, 501], "q = (1, 0, 0) ≡ (0, 1, 0)": [21, 23, 29, 36, 49, 52, 53, 63, 69, 70, 81, 85, 90, 90, 91, 93, 95, 104, 106, 130, 130, 137, 149, 150, 160, 164, 264, 265, 277, 293, 295, 295, 301, 314, 315, 315, 336, 346, 350, 365, 398, 401, 439, 449, 452, 478, 502, 515], "q = (1/2, 1/2, 0)": [23, 34, 60, 64, 69, 70, 73, 82, 88, 91, 93, 93, 96, 99, 99, 103, 110, 133, 138, 142, 146, 151, 161, 162, 206, 215, 239, 241, 264, 264, 275, 275, 291, 296, 304, 307, 308, 310, 331, 339, 361, 363, 461, 480, 481, 483, 529, 535], "q = (1, 0, 1/2) ≡ (0, 1, 1/2)": [25, 25, 35, 35, 46, 46, 67, 67, 69, 69, 77, 77, 83, 83, 94, 94, 104, 104, 116, 116, 133, 133, 150, 150, 163, 163, 271, 271, 287, 287, 295, 295, 301, 301, 323, 323, 329, 329, 363, 363, 400, 400, 442, 442, 466, 466, 509, 509], "q = (1/2, 1/2, 1/2)": [29, 29, 61, 61, 67, 67, 81, 81, 89, 89, 94, 94, 99, 99, 104, 104, 114, 114, 138, 138, 152, 152, 163, 163, 210, 210, 240, 240, 264, 264, 274, 274, 294, 294, 305, 305, 314, 314, 330, 330, 362, 362, 470, 470, 482, 482, 532, 532]}, "dispersion_cm-1": {"(ζ, 0, 0)": {"ζ = 0": [-9, 0, 0, 0, 37, 51, 52, 55, 64, 75, 78, 79, 88, 98, 98, 99, 100, 103, 122, 123, 129, 142, 143, 149, 154, 170, 265, 273, 277, 281, 283, 299, 315, 315, 328, 335, 336, 336, 354, 366, 390, 401, 428, 430, 479, 488, 498, 502], "ζ = 1/2*": [23, 34, 63, 65, 68, 70, 75, 79, 85, 87, 91, 95, 96, 100, 100, 102, 111, 139, 142, 142, 143, 146, 157, 167, 206, 216, 235, 245, 260, 267, 275, 275, 292, 297, 301, 307, 307, 316, 330, 339, 362, 364, 460, 474, 479, 484, 530, 537], "ζ = 1": [21, 23, 29, 36, 49, 52, 53, 63, 69, 70, 81, 85, 90, 90, 91, 93, 95, 104, 106, 130, 130, 137, 149, 150, 160, 164, 264, 265, 277, 293, 295, 295, 301, 314, 315, 315, 336, 346, 350, 365, 398, 401, 439, 449, 452, 478, 502, 515]}, "(0, ζ, 0)": {"ζ = 0": [-9, 0, 0, 0, 40, 51, 52, 55, 64, 68, 78, 79, 88, 94, 98, 99, 100, 112, 122, 123, 129, 141, 142, 149, 154, 170, 265, 273, 277, 281, 283, 296, 300, 315, 315, 328, 336, 336, 354, 366, 398, 401, 428, 430, 481, 498, 502, 504], "ζ = 1/2*": [14, 15, 21, 38, 51, 52, 54, 55, 60, 69, 72, 75, 89, 89, 93, 97, 104, 113, 118, 124, 129, 144, 146, 146, 155, 168, 262, 268, 277, 288, 290, 295, 302, 314, 315, 316, 336, 341, 352, 365, 398, 401, 435, 444, 474, 479, 503, 509], "ζ = 1": [21, 23, 29, 36, 49, 52, 53, 63, 69, 70, 81, 85, 90, 90, 91, 93, 95, 104, 106, 130, 130, 137, 149, 150, 160, 164, 264, 265, 277, 293, 295, 295, 301, 314, 315, 315, 336, 346, 350, 365, 398, 401, 439, 449, 452, 478, 502, 515]}, "(0, 0, ζ)": {"ζ = 0": [0, 0, 0, 16, 37, 51, 52, 55, 66, 68, 78, 79, 88, 94, 98, 99, 101, 103, 123, 123, 129, 141, 142, 149, 154, 170, 265, 277, 281, 283, 296, 299, 315, 315, 328, 328, 335, 336, 354, 366, 398, 401, 413, 430, 488, 494, 498, 502], "ζ = 1/4*": [11, 15, 17, 28, 36, 42, 45, 61, 68, 72, 75, 80, 85, 96, 98, 98, 101, 106, 108, 120, 141, 141, 141, 149, 156, 168, 266, 275, 281, 283, 297, 302, 308, 321, 323, 330, 334, 334, 357, 365, 399, 401, 416, 428, 489, 493, 499, 502], "ζ = 1/2": [17, 17, 29, 29, 37, 37, 53, 53, 66, 66, 82, 82, 90, 90, 97, 97, 101, 101, 113, 113, 141, 141, 148, 148, 162, 162, 271, 271, 282, 282, 301, 301, 310, 310, 329, 329, 332, 332, 362, 362, 400, 400, 422, 422, 491, 491, 501, 501]}}, "density_of_states": {"bin_width_cm-1": 40, "percent_of_modes": [6, 14, 18, 11, 4, 2, 8, 12, 8, 5, 1, 6, 4, 2], "percent_imaginary": "<0.1"}, "mean_frequency_cm-1": null, "zero_point_energy_meV_per_atom": null, "vibrational_entropy_J_per_K_mol_atoms": null, "isochoric_heat_capacity_J_per_K_mol_atoms": null}, "ground_state": {"method": "r²SCAN", "program": "our DFT code", "energy_above_hull_meV_per_atom": 11, "magnetic_order": "none"}, "notes_on_the_results": {"notes": ["There are imaginary modes at 1 of the 6 wavevectors that were calculated. The lowest calculated mode is 9i cm⁻¹ at Γ. It has 73% of its kinetic energy on Br and 25% on Ac. Br moves furthest. So the crystal would probably distort at 0 K, unless zero-point motion prevents it. Heat can make such a structure stable, which harmonic phonons can't show.", "The sums over the modes don't count as values, since they need every mode to be real. With every imaginary mode taken as a real one of the same size, the sums over the zone give a mean frequency of 217 cm⁻¹, a zero-point energy of 40.4 meV per atom, and at 298 K an entropy of 32.3 and a heat capacity of 22.1 J/(K·mol of atoms). The lowest gap in the spectrum runs from 216 to 234 cm⁻¹."]}, "run_times": {"this_property": ["Our DFT code, r²SCAN single point, 19 runs (16 atoms, 48 k-points): 33 s to 2.7 min each on 4 vCPUs (Intel Xeon), summing to 34 min.", "Our DFT code, r²SCAN single point, 53 runs (32 atoms, 24 k-points): 29 s to 1.9 min each on 16 vCPUs, summing to 47 min.", "Our DFT code, r²SCAN DFPT permittivity and Born charges with their ground state (16 atoms, 24 k-points, 96-point k-mesh for the field's response in a reduced basis): 4.0 min on 16 vCPUs (Intel Xeon).", "phonopy, phonon spectrum and thermal properties from given force constants (16 atoms): 4 s on 4 vCPUs (AMD EPYC).", "phonopy, phonon density of states from given force constants (16 atoms): 2 s on 4 vCPUs (AMD EPYC).", "phonopy, phonon dispersion from given force constants (16 atoms): 2 s on 4 vCPUs (AMD EPYC).", "Together these used 16 vCPU-hours."]}}